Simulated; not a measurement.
{"series": "Thermal ALD on β-Mo₂N(001) with N2H4", "what_changes": "the metal's precursor", "about": "These values are gathered from the members' own records, and the series may have further members that aren't given here. A pair of members is compared in the methods that have both. The methods disagree on it if two put it in opposite orders, each by more than any stated margin, and it's otherwise too close to tell if one is within that margin. Signs are counted likewise. A percentage is null where the mean size is within the margin. Agreement between methods doesn't show that they're right.", "quantities": [{"quantity": "the lowest temperature at which the film grows, limited or not, in K", "methods_and_checks": ["Our own mean-field simulations of thermal ALD on one face of the film, every 25 °C from 50 to 650 °C, with rate constants from plane-wave DFT: rev-vdW-DF2's structures and vibrations, and each functional's single points. Doses are 10 Pa of the precursor for 2 s and 100 Pa of each co-reactant for 10 s. optB88-vdW is close kin to rev-vdW-DF2, and RPBE has no dispersion, which can give a molecule a false barrier to landing. The model has only the film's own surface and buries free carbon only where a quantity says so, so it can miss the decomposition that ends a real window. It assumes that by-products never return, so that an uphill cycle can run, that a dose of Si or B limits itself, and that just one layer of a compound film can react in a cycle, and mixes freely. It also assumes that H and a co-reactant's own species don't crowd the precursor's, though in DFT's layers they do. Many windows rest on that, so a note gives rev-vdW-DF2's value with shared crowding where it differs. Each cycle has its own list of steps, whose choice can change a carbon-bearing precursor's growth hundreds of times, and decide whether there is any. A full layer can jam, since a step's products need their whole size in it, which can give a false lack of growth. Growth can be very sensitive to those sizes: making one residue 7% smaller cut one cycle's a hundredfold, and giving fragments that differ only in H their own sizes, in place of one, moved some onsets by over 200 K, in several functionals alike. Growth counts as the film's where it's near its composition, the precursor doesn't go on depositing with its residues, and no one foreign solid stays favoured, with over one atom a nm² of its foreign elements on the face, through all the doses (in unlimited growth, the precursor's) of the last cycle, or of most of the last ones where they swing. One usually is after some dose, so a real film may be impure. Growth doesn't count as self-limited where a longer dose of the precursor, or of a co-reactant with Al or Zn, was found to raise the deposit steeply, to several layers. All four functionals put every checked deposition from a halide, a carbonyl or RuO4 too far uphill, by about half of its enthalpy's mean size, so a lack of growth, or etching, may be false even where they agree. This model missed our pass mark against published processes (70% of each outcome right, and temperatures within 50 K, better than guessing their median and 75% in order). So did an earlier version, whose cases guided its changes. It ran at its own doses, on flat faces, and is fitted to no case, but wasn't built blind to any. Growth counted, self-limited or not, at any temperature that the paper tried, unless one foreign solid stayed favoured. The figures are rev-vdW-DF2's. Its new cases are too few for a pass. Of 6 processes that grew the metal, it grew it in 3, but all of those are just old cases with one more dose. In 6 that grew an oxide or a nitride, it grew no metal, but nothing else either. For 7 precursors, its temperatures of decomposition were a mean 219 K from the published ones (42% of the absolute temperature; +162 K with its sign), or 120 K (23%; +40 K) if their carbon can become graphite, against 85 K for guessing their median. Many of the published ones are only upper bounds, and one is disputed. On the old cases, which are no test of the changes, it grew the metal in 19 of the 24 that did (RPBE in 4, and rev-vdW-DF2 in 2 if every adsorbate crowds every other), and wrongly in 3 of the 11 that didn't. It was off by 78 K (16%; +58 K) in 18 lowest reported temperatures of growth, against 47 K for guessing, and by 267 K (50%; +255 K) in 8 of decomposition, or 126 K (24%; +37 K) with graphite, against 86 K. Temperatures outside 50 to 650 °C count as those ends, and without graphite 9 of the 15 precursors didn't decompose below 650 °C. Most of the processes that grew the metal burn the ligands of Ru, Rh or Ir, and none confirms the model's growth from a chloride, or of a silicide or an aluminide. The model also missed our pass mark on published processes for Co, Cu, Ni, Pt, W and four nitrides, with no silicide or aluminide among them. They were listed beforehand, but the model was then changed after runs on closely related cycles, and a few weren't calculated. In rev-vdW-DF2 it grew the metal in 13 of 15 that did (7 if every adsorbate crowds every other, and 4 in RPBE), though two of those were only a Cu precursor's own decomposition. The count stayed at 13 until more of nitrogen's steps were added, which made it 14, but that came after these results had been seen, so the gain is no test. It grew the metal in just 2 of 12 more that had been set aside as poorer tests. It grew a conducting nitride in 2 of 10 that did, and only from 450 °C. Of 28 that gave an oxide, another nitride or nothing, it wrongly grew the conductor in 11 (4 with that crowding), and nothing in 14. With O₂ or O₃ as the only co-reactant, all 12 processes of Co, Cu, Ni and W really gave oxides, but it gave the metal in 7. It was off by a mean 122 K (23% of the absolute temperature; +89 K with its sign) in 11 lowest reported temperatures of growth, most of all on the nitrides, against 79 K for guessing their median. In 11 temperatures of decomposition, many only bounds and none on Cu or Ni, it was off by 264 K (51%; +264 K), or 135 K (26%; +84 K) with graphite, against 66 K. Those figures count as 650 °C the 2 that didn't grow below that, and the 7 that didn't decompose (1 with graphite)."], "members": [{"member": "Mo((CH3)3CN)2(N(CH3)2)2", "note": "None up to 923 K in rev-vdW-DF2, r²SCAN+rVV10, optB88-vdW and RPBE. On a nitride the model has only some of the states through which a real cycle may run, and the metal has to lose its halogens and organic ligands before it joins the film. That can decide the outcome, so a lack of growth may be false. In rev-vdW-DF2 a deposit of another composition grows at 425 to 650 °C, which doesn't count as the film. At 425 °C the solids gain 1.0 N for each Mo. The precursor's carbon has no sink in the model's main runs, so any that stays shuts the face, and limits the growth by assumption. A lack of deposition by the precursor alone, or a window's upper end, is therefore no sign that it's stable. In the other limit, if its carbon can also become graphite with no barrier, which may be too easy, the precursor alone first goes on depositing at 425 °C in rev-vdW-DF2. Only bare C atoms and chains become graphite, so any other fragments can jam the face, and delay that by over 100 K. Near or below the simulated amounts of C* and N*, DFT's layers rebuild the face or react, so their saturation is unsure, and a real face may go on reacting."}, {"member": "Mo(C6H6)2", "note": "None up to 923 K in rev-vdW-DF2, r²SCAN+rVV10, optB88-vdW and RPBE. On a nitride the model has only some of the states through which a real cycle may run, and the metal has to lose its halogens and organic ligands before it joins the film. That can decide the outcome, so a lack of growth may be false. In rev-vdW-DF2 a deposit of another composition grows at 575 to 650 °C, which doesn't count as the film. At 575 °C the solids gain 0.99 N for each Mo. The precursor's carbon has no sink in the model's main runs, so any that stays shuts the face, and limits the growth by assumption. A lack of deposition by the precursor alone, or a window's upper end, is therefore no sign that it's stable. In the other limit, if its carbon can also become graphite with no barrier, which may be too easy, the precursor alone first goes on depositing at 350 °C in rev-vdW-DF2. Only bare C atoms and chains become graphite, so any other fragments can jam the face, and delay that by over 100 K. Near or below the simulated amounts of N*, DFT's layers rebuild the face or react, so their saturation is unsure, and a real face may go on reacting."}, {"member": "Mo(CO)6", "note": "None up to 923 K in rev-vdW-DF2, r²SCAN+rVV10 and optB88-vdW. On a nitride the model has only some of the states through which a real cycle may run, and the metal has to lose its halogens and organic ligands before it joins the film. That can decide the outcome, so a lack of growth may be false. In rev-vdW-DF2 a deposit of another composition grows at 225 to 650 °C, which doesn't count as the film. At 225 °C the solids gain 1.0 N for each Mo. Any metal from the precursor by itself grows at this compound face's rates, though it would soon cover the face, so such growth may be false. The precursor's carbon has no sink in the model's main runs, so any that stays shuts the face, and limits the growth by assumption. A lack of deposition by the precursor alone, or a window's upper end, is therefore no sign that it's stable. In the other limit, if its carbon can also become graphite with no barrier, which may be too easy, the precursor alone first goes on depositing at 225 °C in rev-vdW-DF2. Only bare C atoms and chains become graphite, so any other fragments can jam the face, and delay that by over 100 K. At 225 °C in r²SCAN+rVV10, where no growth is given, Mo starts to deposit within 200 more cycles, though perhaps not as the pure film. A functional was run so long at one temperature at most, so growth may start late at others too. In rev-vdW-DF2 at 250 to 400 °C a dose converts or removes nearly all of the main solid in the one layer within reach, so with a deeper reach it might go on. Near or below the simulated amounts of N*, DFT's layers rebuild the face or react, so their saturation is unsure, and a real face may go on reacting."}, {"member": "Mo(N(CH3)2)4", "note": "None up to 923 K in rev-vdW-DF2, r²SCAN+rVV10, optB88-vdW and RPBE. On a nitride the model has only some of the states through which a real cycle may run, and the metal has to lose its halogens and organic ligands before it joins the film. That can decide the outcome, so a lack of growth may be false. In rev-vdW-DF2 a deposit of another composition grows at 200 to 650 °C, which doesn't count as the film. At 200 °C the solids gain 1.0 N for each Mo. The precursor's carbon has no sink in the model's main runs, so any that stays shuts the face, and limits the growth by assumption. A lack of deposition by the precursor alone, or a window's upper end, is therefore no sign that it's stable. In the other limit, if its carbon can also become graphite with no barrier, which may be too easy, the precursor alone first goes on depositing at 300 °C in rev-vdW-DF2. Only bare C atoms and chains become graphite, so any other fragments can jam the face, and delay that by over 100 K. Near or below the simulated amounts of C* and N*, DFT's layers rebuild the face or react, so their saturation is unsure, and a real face may go on reacting."}, {"member": "Mo(PF3)6", "note": "None up to 923 K in rev-vdW-DF2, r²SCAN+rVV10, optB88-vdW and RPBE. On a nitride the model has only some of the states through which a real cycle may run, and the metal has to lose its halogens and organic ligands before it joins the film. That can decide the outcome, so a lack of growth may be false. Near or below the simulated amounts of N*, DFT's layers rebuild the face or react, so their saturation is unsure, and a real face may go on reacting."}, {"member": "MoBr4", "note": "None up to 923 K in rev-vdW-DF2, r²SCAN+rVV10, optB88-vdW and RPBE. On a nitride the model has only some of the states through which a real cycle may run, and the metal has to lose its halogens and organic ligands before it joins the film. That can decide the outcome, so a lack of growth may be false. In rev-vdW-DF2 a deposit of another composition grows at 375 to 650 °C, which doesn't count as the film. At 375 °C the solids gain 1.0 N for each Mo. Any metal from the precursor by itself grows at this compound face's rates, though it would soon cover the face, so such growth may be false. MoBr3 leaves as fast as its vapour pressure in the model allows at 400 °C in r²SCAN+rVV10. That rate is an upper bound, and the pressure can be several powers of ten off, so any etching, onset or end of growth there is unsure. Growth counts as self-limited at 600 to 625 °C in r²SCAN+rVV10, though it's unlimited at a lower temperature. Only thresholds tell the two apart, so it may still rise in step with the dose. Near or below the simulated amounts of N*, DFT's layers rebuild the face or react, so their saturation is unsure, and a real face may go on reacting."}, {"member": "MoCl4", "note": "None up to 923 K in rev-vdW-DF2, r²SCAN+rVV10, optB88-vdW and RPBE. On a nitride the model has only some of the states through which a real cycle may run, and the metal has to lose its halogens and organic ligands before it joins the film. That can decide the outcome, so a lack of growth may be false. MoCl3 leaves as fast as its vapour pressure in the model allows at 350 °C in r²SCAN+rVV10. That rate is an upper bound, and the pressure can be several powers of ten off, so any etching, onset or end of growth there is unsure. Near or below the simulated amounts of N*, DFT's layers rebuild the face or react, so their saturation is unsure, and a real face may go on reacting."}, {"member": "MoCl5", "note": "None up to 923 K in rev-vdW-DF2, r²SCAN+rVV10, optB88-vdW and RPBE. On a nitride the model has only some of the states through which a real cycle may run, and the metal has to lose its halogens and organic ligands before it joins the film. That can decide the outcome, so a lack of growth may be false. Near or below the simulated amounts of N*, DFT's layers rebuild the face or react, so their saturation is unsure, and a real face may go on reacting."}, {"member": "MoF5", "note": "None up to 923 K in rev-vdW-DF2, r²SCAN+rVV10, optB88-vdW and RPBE. On a nitride the model has only some of the states through which a real cycle may run, and the metal has to lose its halogens and organic ligands before it joins the film. That can decide the outcome, so a lack of growth may be false. In rev-vdW-DF2 a deposit of another composition grows at 500 to 650 °C, which doesn't count as the film. At 500 °C the solids gain 1.0 N for each Mo. Any metal from the precursor by itself grows at this compound face's rates, though it would soon cover the face, so such growth may be false. MoF4 leaves as fast as its vapour pressure in the model allows at 225 to 300 °C in r²SCAN+rVV10; 200 to 250 °C in optB88-vdW. That rate is an upper bound, and the pressure can be several powers of ten off, so any etching, onset or end of growth there is unsure. Near or below the simulated amounts of N*, DFT's layers rebuild the face or react, so their saturation is unsure, and a real face may go on reacting."}, {"member": "MoF6", "note": "None up to 923 K in rev-vdW-DF2, r²SCAN+rVV10, optB88-vdW and RPBE. On a nitride the model has only some of the states through which a real cycle may run, and the metal has to lose its halogens and organic ligands before it joins the film. That can decide the outcome, so a lack of growth may be false. In rev-vdW-DF2 a deposit of another composition grows at 625 to 650 °C, which doesn't count as the film. At 625 °C the solids gain 0.94 N for each Mo. Near or below the simulated amounts of N*, DFT's layers rebuild the face or react, so their saturation is unsure, and a real face may go on reacting."}, {"member": "MoH2Cp2", "note": "None up to 923 K in rev-vdW-DF2, r²SCAN+rVV10, optB88-vdW and RPBE. On a nitride the model has only some of the states through which a real cycle may run, and the metal has to lose its halogens and organic ligands before it joins the film. That can decide the outcome, so a lack of growth may be false. In rev-vdW-DF2 a deposit of another composition grows at 575 to 650 °C, which doesn't count as the film. At 575 °C the solids gain 0.99 N for each Mo. As the precursor lands, a ligand already lets go of much of its hold on the metal, so its binding includes that, and its first barriers aren't those of the whole molecule. Whether a search finds such a form is partly chance, and can make similar precursors' binding differ by over 2 eV. The precursor's carbon has no sink in the model's main runs, so any that stays shuts the face, and limits the growth by assumption. A lack of deposition by the precursor alone, or a window's upper end, is therefore no sign that it's stable. In the other limit, if its carbon can also become graphite with no barrier, which may be too easy, the precursor alone first goes on depositing at 300 °C in rev-vdW-DF2. Only bare C atoms and chains become graphite, so any other fragments can jam the face, and delay that by over 100 K. Near or below the simulated amounts of C* and N*, DFT's layers rebuild the face or react, so their saturation is unsure, and a real face may go on reacting."}, {"member": "MoI4", "note": "None up to 923 K in rev-vdW-DF2, r²SCAN+rVV10 and optB88-vdW. On a nitride the model has only some of the states through which a real cycle may run, and the metal has to lose its halogens and organic ligands before it joins the film. That can decide the outcome, so a lack of growth may be false. In rev-vdW-DF2 a deposit of another composition grows at 250 to 650 °C, which doesn't count as the film. At 250 °C the solids gain 1.0 N for each Mo. Any metal from the precursor by itself grows at this compound face's rates, though it would soon cover the face, so such growth may be false. MoI3 leaves as fast as its vapour pressure in the model allows at 400 to 450 °C in rev-vdW-DF2; 425 to 550 °C in r²SCAN+rVV10; 425 to 475 °C in optB88-vdW. That rate is an upper bound, and the pressure can be several powers of ten off, so any etching, onset or end of growth there is unsure. In rev-vdW-DF2 MoI4's dose is over 10,000 times its vapour pressure at 50 to 75 °C, so it would probably just condense there. The model doesn't let it, so any growth there may be false. In rev-vdW-DF2 at 375 to 400 °C a dose converts or removes nearly all of the main solid in the one layer within reach, so with a deeper reach it might go on. Near or below the simulated amounts of N*, DFT's layers rebuild the face or react, so their saturation is unsure, and a real face may go on reacting.", "RPBE": 798.0}, {"member": "MoO2Br2", "note": "None up to 923 K in rev-vdW-DF2, r²SCAN+rVV10, optB88-vdW and RPBE. On a nitride the model has only some of the states through which a real cycle may run, and the metal has to lose its halogens and organic ligands before it joins the film. That can decide the outcome, so a lack of growth may be false. In rev-vdW-DF2 a deposit of another composition grows at 350 to 650 °C, which doesn't count as the film. At 350 °C the solids gain 1.0 N for each Mo. MoO2Br or MoOBr2 leaves as fast as its vapour pressure in the model allows at 475 °C in rev-vdW-DF2; 375 and 500 to 550 °C in r²SCAN+rVV10; 500 to 525 °C in optB88-vdW. That rate is an upper bound, and the pressure can be several powers of ten off, so any etching, onset or end of growth there is unsure. Near or below the simulated amounts of N*, DFT's layers rebuild the face or react, so their saturation is unsure, and a real face may go on reacting."}, {"member": "MoO2Cl2", "note": "None up to 923 K in rev-vdW-DF2, r²SCAN+rVV10, optB88-vdW and RPBE. On a nitride the model has only some of the states through which a real cycle may run, and the metal has to lose its halogens and organic ligands before it joins the film. That can decide the outcome, so a lack of growth may be false. In rev-vdW-DF2 a deposit of another composition grows at 400 to 650 °C, which doesn't count as the film. At 400 °C the solids gain 1.0 N for each Mo. MoO2Cl or MoOCl2 leaves as fast as its vapour pressure in the model allows at 450 °C in rev-vdW-DF2; 350 and 500 to 525 °C in r²SCAN+rVV10; 350 and 475 to 525 °C in optB88-vdW. That rate is an upper bound, and the pressure can be several powers of ten off, so any etching, onset or end of growth there is unsure. Near or below the simulated amounts of N*, DFT's layers rebuild the face or react, so their saturation is unsure, and a real face may go on reacting."}, {"member": "MoOCl4", "note": "None up to 923 K in rev-vdW-DF2, r²SCAN+rVV10, optB88-vdW and RPBE. On a nitride the model has only some of the states through which a real cycle may run, and the metal has to lose its halogens and organic ligands before it joins the film. That can decide the outcome, so a lack of growth may be false. Near or below the simulated amounts of N*, DFT's layers rebuild the face or react, so their saturation is unsure, and a real face may go on reacting."}]}, {"quantity": "the lowest temperature at which the precursor by itself goes on depositing its metal, or a carbide, nitride, oxide or phosphide of it, in K", "methods_and_checks": ["Our own mean-field simulations of thermal ALD on one face of the film, every 25 °C from 50 to 650 °C, with rate constants from plane-wave DFT: rev-vdW-DF2's structures and vibrations, and each functional's single points. Doses are 10 Pa of the precursor for 2 s and 100 Pa of each co-reactant for 10 s. optB88-vdW is close kin to rev-vdW-DF2, and RPBE has no dispersion, which can give a molecule a false barrier to landing. The model has only the film's own surface and buries free carbon only where a quantity says so, so it can miss the decomposition that ends a real window. It assumes that by-products never return, so that an uphill cycle can run, that a dose of Si or B limits itself, and that just one layer of a compound film can react in a cycle, and mixes freely. It also assumes that H and a co-reactant's own species don't crowd the precursor's, though in DFT's layers they do. Many windows rest on that, so a note gives rev-vdW-DF2's value with shared crowding where it differs. Each cycle has its own list of steps, whose choice can change a carbon-bearing precursor's growth hundreds of times, and decide whether there is any. A full layer can jam, since a step's products need their whole size in it, which can give a false lack of growth. Growth can be very sensitive to those sizes: making one residue 7% smaller cut one cycle's a hundredfold, and giving fragments that differ only in H their own sizes, in place of one, moved some onsets by over 200 K, in several functionals alike. Growth counts as the film's where it's near its composition, the precursor doesn't go on depositing with its residues, and no one foreign solid stays favoured, with over one atom a nm² of its foreign elements on the face, through all the doses (in unlimited growth, the precursor's) of the last cycle, or of most of the last ones where they swing. One usually is after some dose, so a real film may be impure. Growth doesn't count as self-limited where a longer dose of the precursor, or of a co-reactant with Al or Zn, was found to raise the deposit steeply, to several layers. All four functionals put every checked deposition from a halide, a carbonyl or RuO4 too far uphill, by about half of its enthalpy's mean size, so a lack of growth, or etching, may be false even where they agree. This model missed our pass mark against published processes (70% of each outcome right, and temperatures within 50 K, better than guessing their median and 75% in order). So did an earlier version, whose cases guided its changes. It ran at its own doses, on flat faces, and is fitted to no case, but wasn't built blind to any. Growth counted, self-limited or not, at any temperature that the paper tried, unless one foreign solid stayed favoured. The figures are rev-vdW-DF2's. Its new cases are too few for a pass. Of 6 processes that grew the metal, it grew it in 3, but all of those are just old cases with one more dose. In 6 that grew an oxide or a nitride, it grew no metal, but nothing else either. For 7 precursors, its temperatures of decomposition were a mean 219 K from the published ones (42% of the absolute temperature; +162 K with its sign), or 120 K (23%; +40 K) if their carbon can become graphite, against 85 K for guessing their median. Many of the published ones are only upper bounds, and one is disputed. On the old cases, which are no test of the changes, it grew the metal in 19 of the 24 that did (RPBE in 4, and rev-vdW-DF2 in 2 if every adsorbate crowds every other), and wrongly in 3 of the 11 that didn't. It was off by 78 K (16%; +58 K) in 18 lowest reported temperatures of growth, against 47 K for guessing, and by 267 K (50%; +255 K) in 8 of decomposition, or 126 K (24%; +37 K) with graphite, against 86 K. Temperatures outside 50 to 650 °C count as those ends, and without graphite 9 of the 15 precursors didn't decompose below 650 °C. Most of the processes that grew the metal burn the ligands of Ru, Rh or Ir, and none confirms the model's growth from a chloride, or of a silicide or an aluminide. The model also missed our pass mark on published processes for Co, Cu, Ni, Pt, W and four nitrides, with no silicide or aluminide among them. They were listed beforehand, but the model was then changed after runs on closely related cycles, and a few weren't calculated. In rev-vdW-DF2 it grew the metal in 13 of 15 that did (7 if every adsorbate crowds every other, and 4 in RPBE), though two of those were only a Cu precursor's own decomposition. The count stayed at 13 until more of nitrogen's steps were added, which made it 14, but that came after these results had been seen, so the gain is no test. It grew the metal in just 2 of 12 more that had been set aside as poorer tests. It grew a conducting nitride in 2 of 10 that did, and only from 450 °C. Of 28 that gave an oxide, another nitride or nothing, it wrongly grew the conductor in 11 (4 with that crowding), and nothing in 14. With O₂ or O₃ as the only co-reactant, all 12 processes of Co, Cu, Ni and W really gave oxides, but it gave the metal in 7. It was off by a mean 122 K (23% of the absolute temperature; +89 K with its sign) in 11 lowest reported temperatures of growth, most of all on the nitrides, against 79 K for guessing their median. In 11 temperatures of decomposition, many only bounds and none on Cu or Ni, it was off by 264 K (51%; +264 K), or 135 K (26%; +84 K) with graphite, against 66 K. Those figures count as 650 °C the 2 that didn't grow below that, and the 7 that didn't decompose (1 with graphite)."], "members": [{"member": "Mo((CH3)3CN)2(N(CH3)2)2", "note": "No temperature can be given in rev-vdW-DF2, r²SCAN+rVV10, optB88-vdW and RPBE. On a nitride the model has only some of the states through which a real cycle may run, and the metal has to lose its halogens and organic ligands before it joins the film. That can decide the outcome, so a lack of growth may be false. The precursor's carbon has no sink in the model's main runs, so any that stays shuts the face, and limits the growth by assumption. A lack of deposition by the precursor alone, or a window's upper end, is therefore no sign that it's stable. In the other limit, if its carbon can also become graphite with no barrier, which may be too easy, the precursor alone first goes on depositing at 425 °C in rev-vdW-DF2. Only bare C atoms and chains become graphite, so any other fragments can jam the face, and delay that by over 100 K. Near or below the simulated amounts of C* and N*, DFT's layers rebuild the face or react, so their saturation is unsure, and a real face may go on reacting."}, {"member": "Mo(C6H6)2", "note": "No temperature can be given in rev-vdW-DF2, r²SCAN+rVV10, optB88-vdW and RPBE. On a nitride the model has only some of the states through which a real cycle may run, and the metal has to lose its halogens and organic ligands before it joins the film. That can decide the outcome, so a lack of growth may be false. The precursor's carbon has no sink in the model's main runs, so any that stays shuts the face, and limits the growth by assumption. A lack of deposition by the precursor alone, or a window's upper end, is therefore no sign that it's stable. In the other limit, if its carbon can also become graphite with no barrier, which may be too easy, the precursor alone first goes on depositing at 350 °C in rev-vdW-DF2. Only bare C atoms and chains become graphite, so any other fragments can jam the face, and delay that by over 100 K."}, {"member": "Mo(CO)6", "note": "With shared crowding, 473 K. On a nitride the model has only some of the states through which a real cycle may run, and the metal has to lose its halogens and organic ligands before it joins the film. That can decide the outcome, so a lack of growth may be false. Any metal from the precursor by itself grows at this compound face's rates, though it would soon cover the face, so such growth may be false. The precursor's carbon has no sink in the model's main runs, so any that stays shuts the face, and limits the growth by assumption. A lack of deposition by the precursor alone, or a window's upper end, is therefore no sign that it's stable. In the other limit, if its carbon can also become graphite with no barrier, which may be too easy, the precursor alone first goes on depositing at 225 °C in rev-vdW-DF2. Only bare C atoms and chains become graphite, so any other fragments can jam the face, and delay that by over 100 K.", "rev-vdW-DF2": 523.0, "r²SCAN+rVV10": 523.0, "optB88-vdW": 448.0, "RPBE": 423.0}, {"member": "Mo(N(CH3)2)4", "note": "No temperature can be given in rev-vdW-DF2, r²SCAN+rVV10, optB88-vdW and RPBE. With shared crowding, 448 K. On a nitride the model has only some of the states through which a real cycle may run, and the metal has to lose its halogens and organic ligands before it joins the film. That can decide the outcome, so a lack of growth may be false. The precursor's carbon has no sink in the model's main runs, so any that stays shuts the face, and limits the growth by assumption. A lack of deposition by the precursor alone, or a window's upper end, is therefore no sign that it's stable. In the other limit, if its carbon can also become graphite with no barrier, which may be too easy, the precursor alone first goes on depositing at 300 °C in rev-vdW-DF2. Only bare C atoms and chains become graphite, so any other fragments can jam the face, and delay that by over 100 K. Near or below the simulated amounts of C* and N*, DFT's layers rebuild the face or react, so their saturation is unsure, and a real face may go on reacting."}, {"member": "Mo(PF3)6", "note": "None up to 923 K in rev-vdW-DF2, r²SCAN+rVV10, optB88-vdW and RPBE. On a nitride the model has only some of the states through which a real cycle may run, and the metal has to lose its halogens and organic ligands before it joins the film. That can decide the outcome, so a lack of growth may be false."}, {"member": "MoBr4", "note": "None up to 923 K in RPBE. On a nitride the model has only some of the states through which a real cycle may run, and the metal has to lose its halogens and organic ligands before it joins the film. That can decide the outcome, so a lack of growth may be false. Any metal from the precursor by itself grows at this compound face's rates, though it would soon cover the face, so such growth may be false.", "rev-vdW-DF2": 623.0, "r²SCAN+rVV10": 748.0, "optB88-vdW": 648.0}, {"member": "MoCl4", "note": "None up to 923 K in rev-vdW-DF2, r²SCAN+rVV10, optB88-vdW and RPBE. On a nitride the model has only some of the states through which a real cycle may run, and the metal has to lose its halogens and organic ligands before it joins the film. That can decide the outcome, so a lack of growth may be false."}, {"member": "MoCl5", "note": "None up to 923 K in rev-vdW-DF2, r²SCAN+rVV10, optB88-vdW and RPBE. On a nitride the model has only some of the states through which a real cycle may run, and the metal has to lose its halogens and organic ligands before it joins the film. That can decide the outcome, so a lack of growth may be false."}, {"member": "MoF5", "note": "None up to 923 K in r²SCAN+rVV10, optB88-vdW and RPBE. On a nitride the model has only some of the states through which a real cycle may run, and the metal has to lose its halogens and organic ligands before it joins the film. That can decide the outcome, so a lack of growth may be false. Any metal from the precursor by itself grows at this compound face's rates, though it would soon cover the face, so such growth may be false. MoF4 leaves as fast as its vapour pressure in the model allows at 225 to 300 °C in r²SCAN+rVV10; 200 to 250 °C in optB88-vdW. That rate is an upper bound, and the pressure can be several powers of ten off, so any etching, onset or end of growth there is unsure.", "rev-vdW-DF2": 873.0}, {"member": "MoF6", "note": "None up to 923 K in rev-vdW-DF2, r²SCAN+rVV10, optB88-vdW and RPBE. On a nitride the model has only some of the states through which a real cycle may run, and the metal has to lose its halogens and organic ligands before it joins the film. That can decide the outcome, so a lack of growth may be false."}, {"member": "MoH2Cp2", "note": "No temperature can be given in rev-vdW-DF2, r²SCAN+rVV10, optB88-vdW and RPBE. On a nitride the model has only some of the states through which a real cycle may run, and the metal has to lose its halogens and organic ligands before it joins the film. That can decide the outcome, so a lack of growth may be false. As the precursor lands, a ligand already lets go of much of its hold on the metal, so its binding includes that, and its first barriers aren't those of the whole molecule. Whether a search finds such a form is partly chance, and can make similar precursors' binding differ by over 2 eV. The precursor's carbon has no sink in the model's main runs, so any that stays shuts the face, and limits the growth by assumption. A lack of deposition by the precursor alone, or a window's upper end, is therefore no sign that it's stable. In the other limit, if its carbon can also become graphite with no barrier, which may be too easy, the precursor alone first goes on depositing at 300 °C in rev-vdW-DF2. Only bare C atoms and chains become graphite, so any other fragments can jam the face, and delay that by over 100 K. Near or below the simulated amounts of C*, DFT's layers rebuild the face or react, so their saturation is unsure, and a real face may go on reacting."}, {"member": "MoI4", "note": "On a nitride the model has only some of the states through which a real cycle may run, and the metal has to lose its halogens and organic ligands before it joins the film. That can decide the outcome, so a lack of growth may be false. Any metal from the precursor by itself grows at this compound face's rates, though it would soon cover the face, so such growth may be false. MoI3 leaves as fast as its vapour pressure in the model allows at 400 to 450 °C in rev-vdW-DF2; 425 to 550 °C in r²SCAN+rVV10; 425 to 475 °C in optB88-vdW. That rate is an upper bound, and the pressure can be several powers of ten off, so any etching, onset or end of growth there is unsure. In rev-vdW-DF2 MoI4's dose is over 10,000 times its vapour pressure at 50 to 75 °C, so it would probably just condense there. The model doesn't let it, so any growth there may be false.", "rev-vdW-DF2": 573.0, "r²SCAN+rVV10": 673.0, "optB88-vdW": 598.0, "RPBE": 598.0}, {"member": "MoO2Br2", "note": "None up to 923 K in rev-vdW-DF2, r²SCAN+rVV10, optB88-vdW and RPBE. With shared crowding, 698 K. On a nitride the model has only some of the states through which a real cycle may run, and the metal has to lose its halogens and organic ligands before it joins the film. That can decide the outcome, so a lack of growth may be false. MoO2Br or MoOBr2 leaves as fast as its vapour pressure in the model allows at 475 °C in rev-vdW-DF2; 375 and 500 to 550 °C in r²SCAN+rVV10; 500 to 525 °C in optB88-vdW. That rate is an upper bound, and the pressure can be several powers of ten off, so any etching, onset or end of growth there is unsure."}, {"member": "MoO2Cl2", "note": "None up to 923 K in rev-vdW-DF2, r²SCAN+rVV10, optB88-vdW and RPBE. On a nitride the model has only some of the states through which a real cycle may run, and the metal has to lose its halogens and organic ligands before it joins the film. That can decide the outcome, so a lack of growth may be false. MoO2Cl or MoOCl2 leaves as fast as its vapour pressure in the model allows at 450 °C in rev-vdW-DF2; 350 and 500 to 525 °C in r²SCAN+rVV10; 350 and 475 to 525 °C in optB88-vdW. That rate is an upper bound, and the pressure can be several powers of ten off, so any etching, onset or end of growth there is unsure."}, {"member": "MoOCl4", "note": "None up to 923 K in rev-vdW-DF2, r²SCAN+rVV10, optB88-vdW and RPBE. On a nitride the model has only some of the states through which a real cycle may run, and the metal has to lose its halogens and organic ligands before it joins the film. That can decide the outcome, so a lack of growth may be false."}], "agreement": {"margin": 25.0, "all methods but RPBE": {"on_each_member's_sign": {"agree": 3, "disagree": 0}, "on_each_pair's_order": {"agree": 3, "disagree": 0}}, "all methods": {"on_each_member's_sign": {"agree": 3, "disagree": 0}, "on_each_pair's_order": {"agree": 3, "disagree": 0}}, "r²SCAN+rVV10 against rev-vdW-DF2": {"on_each_member's_sign": {"agree": 3, "disagree": 0}, "on_each_pair's_order": {"agree": 3, "disagree": 0}, "mean_difference": 75.0, "mean_absolute_difference_as_percent_of_the_mean_size": 13.1, "mean_absolute_difference_in_changes_between_members_as_percent_of_their_mean_size": 125.0}, "optB88-vdW against rev-vdW-DF2": {"on_each_member's_sign": {"agree": 3, "disagree": 0}, "on_each_pair's_order": {"agree": 3, "disagree": 0}, "mean_difference": -8.33, "mean_absolute_difference_as_percent_of_the_mean_size": 7.3, "mean_absolute_difference_in_changes_between_members_as_percent_of_their_mean_size": 100.0}, "RPBE against rev-vdW-DF2": {"on_each_member's_sign": {"agree": 2, "disagree": 0}, "on_each_pair's_order": {"agree": 1, "disagree": 0}, "mean_difference": -37.5, "mean_absolute_difference_as_percent_of_the_mean_size": 11.4, "mean_absolute_difference_in_changes_between_members_as_percent_of_their_mean_size": 250.0}}}, {"quantity": "the lowest temperature at which one dose of the precursor by itself leaves a C atom a nm² in broken ligands, in K", "methods_and_checks": ["Our own mean-field simulations of thermal ALD on one face of the film, every 25 °C from 50 to 650 °C, with rate constants from plane-wave DFT: rev-vdW-DF2's structures and vibrations, and each functional's single points. Doses are 10 Pa of the precursor for 2 s and 100 Pa of each co-reactant for 10 s. optB88-vdW is close kin to rev-vdW-DF2, and RPBE has no dispersion, which can give a molecule a false barrier to landing. The model has only the film's own surface and buries free carbon only where a quantity says so, so it can miss the decomposition that ends a real window. It assumes that by-products never return, so that an uphill cycle can run, that a dose of Si or B limits itself, and that just one layer of a compound film can react in a cycle, and mixes freely. It also assumes that H and a co-reactant's own species don't crowd the precursor's, though in DFT's layers they do. Many windows rest on that, so a note gives rev-vdW-DF2's value with shared crowding where it differs. Each cycle has its own list of steps, whose choice can change a carbon-bearing precursor's growth hundreds of times, and decide whether there is any. A full layer can jam, since a step's products need their whole size in it, which can give a false lack of growth. Growth can be very sensitive to those sizes: making one residue 7% smaller cut one cycle's a hundredfold, and giving fragments that differ only in H their own sizes, in place of one, moved some onsets by over 200 K, in several functionals alike. Growth counts as the film's where it's near its composition, the precursor doesn't go on depositing with its residues, and no one foreign solid stays favoured, with over one atom a nm² of its foreign elements on the face, through all the doses (in unlimited growth, the precursor's) of the last cycle, or of most of the last ones where they swing. One usually is after some dose, so a real film may be impure. Growth doesn't count as self-limited where a longer dose of the precursor, or of a co-reactant with Al or Zn, was found to raise the deposit steeply, to several layers. All four functionals put every checked deposition from a halide, a carbonyl or RuO4 too far uphill, by about half of its enthalpy's mean size, so a lack of growth, or etching, may be false even where they agree. This model missed our pass mark against published processes (70% of each outcome right, and temperatures within 50 K, better than guessing their median and 75% in order). So did an earlier version, whose cases guided its changes. It ran at its own doses, on flat faces, and is fitted to no case, but wasn't built blind to any. Growth counted, self-limited or not, at any temperature that the paper tried, unless one foreign solid stayed favoured. The figures are rev-vdW-DF2's. Its new cases are too few for a pass. Of 6 processes that grew the metal, it grew it in 3, but all of those are just old cases with one more dose. In 6 that grew an oxide or a nitride, it grew no metal, but nothing else either. For 7 precursors, its temperatures of decomposition were a mean 219 K from the published ones (42% of the absolute temperature; +162 K with its sign), or 120 K (23%; +40 K) if their carbon can become graphite, against 85 K for guessing their median. Many of the published ones are only upper bounds, and one is disputed. On the old cases, which are no test of the changes, it grew the metal in 19 of the 24 that did (RPBE in 4, and rev-vdW-DF2 in 2 if every adsorbate crowds every other), and wrongly in 3 of the 11 that didn't. It was off by 78 K (16%; +58 K) in 18 lowest reported temperatures of growth, against 47 K for guessing, and by 267 K (50%; +255 K) in 8 of decomposition, or 126 K (24%; +37 K) with graphite, against 86 K. Temperatures outside 50 to 650 °C count as those ends, and without graphite 9 of the 15 precursors didn't decompose below 650 °C. Most of the processes that grew the metal burn the ligands of Ru, Rh or Ir, and none confirms the model's growth from a chloride, or of a silicide or an aluminide. The model also missed our pass mark on published processes for Co, Cu, Ni, Pt, W and four nitrides, with no silicide or aluminide among them. They were listed beforehand, but the model was then changed after runs on closely related cycles, and a few weren't calculated. In rev-vdW-DF2 it grew the metal in 13 of 15 that did (7 if every adsorbate crowds every other, and 4 in RPBE), though two of those were only a Cu precursor's own decomposition. The count stayed at 13 until more of nitrogen's steps were added, which made it 14, but that came after these results had been seen, so the gain is no test. It grew the metal in just 2 of 12 more that had been set aside as poorer tests. It grew a conducting nitride in 2 of 10 that did, and only from 450 °C. Of 28 that gave an oxide, another nitride or nothing, it wrongly grew the conductor in 11 (4 with that crowding), and nothing in 14. With O₂ or O₃ as the only co-reactant, all 12 processes of Co, Cu, Ni and W really gave oxides, but it gave the metal in 7. It was off by a mean 122 K (23% of the absolute temperature; +89 K with its sign) in 11 lowest reported temperatures of growth, most of all on the nitrides, against 79 K for guessing their median. In 11 temperatures of decomposition, many only bounds and none on Cu or Ni, it was off by 264 K (51%; +264 K), or 135 K (26%; +84 K) with graphite, against 66 K. Those figures count as 650 °C the 2 that didn't grow below that, and the 7 that didn't decompose (1 with graphite)."], "members": [{"member": "Mo((CH3)3CN)2(N(CH3)2)2", "note": "None up to 923 K in RPBE. Perhaps lower in rev-vdW-DF2, r²SCAN+rVV10 and optB88-vdW. On a nitride the model has only some of the states through which a real cycle may run, and the metal has to lose its halogens and organic ligands before it joins the film. That can decide the outcome, so a lack of growth may be false. The precursor's carbon has no sink in the model's main runs, so any that stays shuts the face, and limits the growth by assumption. A lack of deposition by the precursor alone, or a window's upper end, is therefore no sign that it's stable. In the other limit, if its carbon can also become graphite with no barrier, which may be too easy, the precursor alone first goes on depositing at 425 °C in rev-vdW-DF2. Only bare C atoms and chains become graphite, so any other fragments can jam the face, and delay that by over 100 K. Near or below the simulated amounts of C* and N*, DFT's layers rebuild the face or react, so their saturation is unsure, and a real face may go on reacting.", "rev-vdW-DF2": 323.0, "r²SCAN+rVV10": 323.0, "optB88-vdW": 323.0}, {"member": "Mo(C6H6)2", "note": "None up to 923 K in RPBE. Perhaps lower in rev-vdW-DF2, r²SCAN+rVV10 and optB88-vdW. On a nitride the model has only some of the states through which a real cycle may run, and the metal has to lose its halogens and organic ligands before it joins the film. That can decide the outcome, so a lack of growth may be false. The precursor's carbon has no sink in the model's main runs, so any that stays shuts the face, and limits the growth by assumption. A lack of deposition by the precursor alone, or a window's upper end, is therefore no sign that it's stable. In the other limit, if its carbon can also become graphite with no barrier, which may be too easy, the precursor alone first goes on depositing at 350 °C in rev-vdW-DF2. Only bare C atoms and chains become graphite, so any other fragments can jam the face, and delay that by over 100 K.", "rev-vdW-DF2": 323.0, "r²SCAN+rVV10": 323.0, "optB88-vdW": 323.0}, {"member": "Mo(CO)6", "note": "With shared crowding, 748 K. On a nitride the model has only some of the states through which a real cycle may run, and the metal has to lose its halogens and organic ligands before it joins the film. That can decide the outcome, so a lack of growth may be false. Any metal from the precursor by itself grows at this compound face's rates, though it would soon cover the face, so such growth may be false. The precursor's carbon has no sink in the model's main runs, so any that stays shuts the face, and limits the growth by assumption. A lack of deposition by the precursor alone, or a window's upper end, is therefore no sign that it's stable. In the other limit, if its carbon can also become graphite with no barrier, which may be too easy, the precursor alone first goes on depositing at 225 °C in rev-vdW-DF2. Only bare C atoms and chains become graphite, so any other fragments can jam the face, and delay that by over 100 K.", "rev-vdW-DF2": 498.0, "r²SCAN+rVV10": 523.0, "optB88-vdW": 448.0, "RPBE": 548.0}, {"member": "Mo(N(CH3)2)4", "note": "Perhaps lower in rev-vdW-DF2, r²SCAN+rVV10, optB88-vdW and RPBE. On a nitride the model has only some of the states through which a real cycle may run, and the metal has to lose its halogens and organic ligands before it joins the film. That can decide the outcome, so a lack of growth may be false. The precursor's carbon has no sink in the model's main runs, so any that stays shuts the face, and limits the growth by assumption. A lack of deposition by the precursor alone, or a window's upper end, is therefore no sign that it's stable. In the other limit, if its carbon can also become graphite with no barrier, which may be too easy, the precursor alone first goes on depositing at 300 °C in rev-vdW-DF2. Only bare C atoms and chains become graphite, so any other fragments can jam the face, and delay that by over 100 K. Near or below the simulated amounts of C* and N*, DFT's layers rebuild the face or react, so their saturation is unsure, and a real face may go on reacting.", "rev-vdW-DF2": 323.0, "r²SCAN+rVV10": 323.0, "optB88-vdW": 323.0, "RPBE": 323.0}, {"member": "MoH2Cp2", "note": "Perhaps lower in rev-vdW-DF2, r²SCAN+rVV10, optB88-vdW and RPBE. On a nitride the model has only some of the states through which a real cycle may run, and the metal has to lose its halogens and organic ligands before it joins the film. That can decide the outcome, so a lack of growth may be false. As the precursor lands, a ligand already lets go of much of its hold on the metal, so its binding includes that, and its first barriers aren't those of the whole molecule. Whether a search finds such a form is partly chance, and can make similar precursors' binding differ by over 2 eV. The precursor's carbon has no sink in the model's main runs, so any that stays shuts the face, and limits the growth by assumption. A lack of deposition by the precursor alone, or a window's upper end, is therefore no sign that it's stable. In the other limit, if its carbon can also become graphite with no barrier, which may be too easy, the precursor alone first goes on depositing at 300 °C in rev-vdW-DF2. Only bare C atoms and chains become graphite, so any other fragments can jam the face, and delay that by over 100 K. Near or below the simulated amounts of C*, DFT's layers rebuild the face or react, so their saturation is unsure, and a real face may go on reacting.", "rev-vdW-DF2": 323.0, "r²SCAN+rVV10": 323.0, "optB88-vdW": 323.0, "RPBE": 323.0}], "agreement": {"margin": 25.0, "all methods but RPBE": {"on_each_member's_sign": {"agree": 5, "disagree": 0}, "on_each_pair's_order": {"agree": 4, "disagree": 0, "too_close_to_tell": 6}}, "all methods": {"on_each_member's_sign": {"agree": 5, "disagree": 0}, "on_each_pair's_order": {"agree": 4, "disagree": 0, "too_close_to_tell": 6}}, "r²SCAN+rVV10 against rev-vdW-DF2": {"on_each_member's_sign": {"agree": 5, "disagree": 0}, "on_each_pair's_order": {"agree": 4, "disagree": 0, "too_close_to_tell": 6}, "mean_difference": 5.0, "mean_absolute_difference_as_percent_of_the_mean_size": 1.4, "mean_absolute_difference_in_changes_between_members_as_percent_of_their_mean_size": 14.3}, "optB88-vdW against rev-vdW-DF2": {"on_each_member's_sign": {"agree": 5, "disagree": 0}, "on_each_pair's_order": {"agree": 4, "disagree": 0, "too_close_to_tell": 6}, "mean_difference": -10.0, "mean_absolute_difference_as_percent_of_the_mean_size": 2.8, "mean_absolute_difference_in_changes_between_members_as_percent_of_their_mean_size": 28.6}, "RPBE against rev-vdW-DF2": {"on_each_member's_sign": {"agree": 3, "disagree": 0}, "on_each_pair's_order": {"agree": 2, "disagree": 0, "too_close_to_tell": 1}, "mean_difference": 16.7, "mean_absolute_difference_as_percent_of_the_mean_size": 4.4, "mean_absolute_difference_in_changes_between_members_as_percent_of_their_mean_size": 28.6}}}, {"quantity": "the lowest temperature at which the precursor by itself goes on depositing if its carbon can also become graphite with no barrier, in K", "methods_and_checks": ["Our own mean-field simulations of thermal ALD on one face of the film, every 25 °C from 50 to 650 °C, with rate constants from plane-wave DFT: rev-vdW-DF2's structures and vibrations, and each functional's single points. Doses are 10 Pa of the precursor for 2 s and 100 Pa of each co-reactant for 10 s. optB88-vdW is close kin to rev-vdW-DF2, and RPBE has no dispersion, which can give a molecule a false barrier to landing. The model has only the film's own surface and buries free carbon only where a quantity says so, so it can miss the decomposition that ends a real window. It assumes that by-products never return, so that an uphill cycle can run, that a dose of Si or B limits itself, and that just one layer of a compound film can react in a cycle, and mixes freely. It also assumes that H and a co-reactant's own species don't crowd the precursor's, though in DFT's layers they do. Many windows rest on that, so a note gives rev-vdW-DF2's value with shared crowding where it differs. Each cycle has its own list of steps, whose choice can change a carbon-bearing precursor's growth hundreds of times, and decide whether there is any. A full layer can jam, since a step's products need their whole size in it, which can give a false lack of growth. Growth can be very sensitive to those sizes: making one residue 7% smaller cut one cycle's a hundredfold, and giving fragments that differ only in H their own sizes, in place of one, moved some onsets by over 200 K, in several functionals alike. Growth counts as the film's where it's near its composition, the precursor doesn't go on depositing with its residues, and no one foreign solid stays favoured, with over one atom a nm² of its foreign elements on the face, through all the doses (in unlimited growth, the precursor's) of the last cycle, or of most of the last ones where they swing. One usually is after some dose, so a real film may be impure. Growth doesn't count as self-limited where a longer dose of the precursor, or of a co-reactant with Al or Zn, was found to raise the deposit steeply, to several layers. All four functionals put every checked deposition from a halide, a carbonyl or RuO4 too far uphill, by about half of its enthalpy's mean size, so a lack of growth, or etching, may be false even where they agree. This model missed our pass mark against published processes (70% of each outcome right, and temperatures within 50 K, better than guessing their median and 75% in order). So did an earlier version, whose cases guided its changes. It ran at its own doses, on flat faces, and is fitted to no case, but wasn't built blind to any. Growth counted, self-limited or not, at any temperature that the paper tried, unless one foreign solid stayed favoured. The figures are rev-vdW-DF2's. Its new cases are too few for a pass. Of 6 processes that grew the metal, it grew it in 3, but all of those are just old cases with one more dose. In 6 that grew an oxide or a nitride, it grew no metal, but nothing else either. For 7 precursors, its temperatures of decomposition were a mean 219 K from the published ones (42% of the absolute temperature; +162 K with its sign), or 120 K (23%; +40 K) if their carbon can become graphite, against 85 K for guessing their median. Many of the published ones are only upper bounds, and one is disputed. On the old cases, which are no test of the changes, it grew the metal in 19 of the 24 that did (RPBE in 4, and rev-vdW-DF2 in 2 if every adsorbate crowds every other), and wrongly in 3 of the 11 that didn't. It was off by 78 K (16%; +58 K) in 18 lowest reported temperatures of growth, against 47 K for guessing, and by 267 K (50%; +255 K) in 8 of decomposition, or 126 K (24%; +37 K) with graphite, against 86 K. Temperatures outside 50 to 650 °C count as those ends, and without graphite 9 of the 15 precursors didn't decompose below 650 °C. Most of the processes that grew the metal burn the ligands of Ru, Rh or Ir, and none confirms the model's growth from a chloride, or of a silicide or an aluminide. The model also missed our pass mark on published processes for Co, Cu, Ni, Pt, W and four nitrides, with no silicide or aluminide among them. They were listed beforehand, but the model was then changed after runs on closely related cycles, and a few weren't calculated. In rev-vdW-DF2 it grew the metal in 13 of 15 that did (7 if every adsorbate crowds every other, and 4 in RPBE), though two of those were only a Cu precursor's own decomposition. The count stayed at 13 until more of nitrogen's steps were added, which made it 14, but that came after these results had been seen, so the gain is no test. It grew the metal in just 2 of 12 more that had been set aside as poorer tests. It grew a conducting nitride in 2 of 10 that did, and only from 450 °C. Of 28 that gave an oxide, another nitride or nothing, it wrongly grew the conductor in 11 (4 with that crowding), and nothing in 14. With O₂ or O₃ as the only co-reactant, all 12 processes of Co, Cu, Ni and W really gave oxides, but it gave the metal in 7. It was off by a mean 122 K (23% of the absolute temperature; +89 K with its sign) in 11 lowest reported temperatures of growth, most of all on the nitrides, against 79 K for guessing their median. In 11 temperatures of decomposition, many only bounds and none on Cu or Ni, it was off by 264 K (51%; +264 K), or 135 K (26%; +84 K) with graphite, against 66 K. Those figures count as 650 °C the 2 that didn't grow below that, and the 7 that didn't decompose (1 with graphite)."], "members": [{"member": "Mo((CH3)3CN)2(N(CH3)2)2", "note": "No temperature can be given in RPBE. With shared crowding, 873 K. On a nitride the model has only some of the states through which a real cycle may run, and the metal has to lose its halogens and organic ligands before it joins the film. That can decide the outcome, so a lack of growth may be false. The precursor's carbon has no sink in the model's main runs, so any that stays shuts the face, and limits the growth by assumption. A lack of deposition by the precursor alone, or a window's upper end, is therefore no sign that it's stable. In the other limit, if its carbon can also become graphite with no barrier, which may be too easy, the precursor alone first goes on depositing at 425 °C in rev-vdW-DF2. Only bare C atoms and chains become graphite, so any other fragments can jam the face, and delay that by over 100 K. Near or below the simulated amounts of C* and N*, DFT's layers rebuild the face or react, so their saturation is unsure, and a real face may go on reacting.", "rev-vdW-DF2": 698.0, "r²SCAN+rVV10": 723.0, "optB88-vdW": 698.0}, {"member": "Mo(C6H6)2", "note": "No temperature can be given in RPBE. With shared crowding, 673 K. On a nitride the model has only some of the states through which a real cycle may run, and the metal has to lose its halogens and organic ligands before it joins the film. That can decide the outcome, so a lack of growth may be false. The precursor's carbon has no sink in the model's main runs, so any that stays shuts the face, and limits the growth by assumption. A lack of deposition by the precursor alone, or a window's upper end, is therefore no sign that it's stable. In the other limit, if its carbon can also become graphite with no barrier, which may be too easy, the precursor alone first goes on depositing at 350 °C in rev-vdW-DF2. Only bare C atoms and chains become graphite, so any other fragments can jam the face, and delay that by over 100 K.", "rev-vdW-DF2": 623.0, "r²SCAN+rVV10": 698.0, "optB88-vdW": 623.0}, {"member": "Mo(CO)6", "note": "With shared crowding, 473 K. On a nitride the model has only some of the states through which a real cycle may run, and the metal has to lose its halogens and organic ligands before it joins the film. That can decide the outcome, so a lack of growth may be false. Any metal from the precursor by itself grows at this compound face's rates, though it would soon cover the face, so such growth may be false. The precursor's carbon has no sink in the model's main runs, so any that stays shuts the face, and limits the growth by assumption. A lack of deposition by the precursor alone, or a window's upper end, is therefore no sign that it's stable. In the other limit, if its carbon can also become graphite with no barrier, which may be too easy, the precursor alone first goes on depositing at 225 °C in rev-vdW-DF2. Only bare C atoms and chains become graphite, so any other fragments can jam the face, and delay that by over 100 K.", "rev-vdW-DF2": 498.0, "r²SCAN+rVV10": 523.0, "optB88-vdW": 448.0, "RPBE": 423.0}, {"member": "Mo(N(CH3)2)4", "note": "No temperature can be given in RPBE. With shared crowding, 448 K. On a nitride the model has only some of the states through which a real cycle may run, and the metal has to lose its halogens and organic ligands before it joins the film. That can decide the outcome, so a lack of growth may be false. The precursor's carbon has no sink in the model's main runs, so any that stays shuts the face, and limits the growth by assumption. A lack of deposition by the precursor alone, or a window's upper end, is therefore no sign that it's stable. In the other limit, if its carbon can also become graphite with no barrier, which may be too easy, the precursor alone first goes on depositing at 300 °C in rev-vdW-DF2. Only bare C atoms and chains become graphite, so any other fragments can jam the face, and delay that by over 100 K. Near or below the simulated amounts of C* and N*, DFT's layers rebuild the face or react, so their saturation is unsure, and a real face may go on reacting.", "rev-vdW-DF2": 573.0, "r²SCAN+rVV10": 548.0, "optB88-vdW": 548.0}, {"member": "MoH2Cp2", "note": "On a nitride the model has only some of the states through which a real cycle may run, and the metal has to lose its halogens and organic ligands before it joins the film. That can decide the outcome, so a lack of growth may be false. As the precursor lands, a ligand already lets go of much of its hold on the metal, so its binding includes that, and its first barriers aren't those of the whole molecule. Whether a search finds such a form is partly chance, and can make similar precursors' binding differ by over 2 eV. The precursor's carbon has no sink in the model's main runs, so any that stays shuts the face, and limits the growth by assumption. A lack of deposition by the precursor alone, or a window's upper end, is therefore no sign that it's stable. In the other limit, if its carbon can also become graphite with no barrier, which may be too easy, the precursor alone first goes on depositing at 300 °C in rev-vdW-DF2. Only bare C atoms and chains become graphite, so any other fragments can jam the face, and delay that by over 100 K. Near or below the simulated amounts of C*, DFT's layers rebuild the face or react, so their saturation is unsure, and a real face may go on reacting.", "rev-vdW-DF2": 573.0, "r²SCAN+rVV10": 573.0, "optB88-vdW": 573.0, "RPBE": 548.0}], "agreement": {"margin": 25.0, "all methods but RPBE": {"on_each_member's_sign": {"agree": 5, "disagree": 0}, "on_each_pair's_order": {"agree": 7, "disagree": 0, "too_close_to_tell": 3}}, "all methods": {"on_each_member's_sign": {"agree": 5, "disagree": 0}, "on_each_pair's_order": {"agree": 7, "disagree": 0, "too_close_to_tell": 3}}, "r²SCAN+rVV10 against rev-vdW-DF2": {"on_each_member's_sign": {"agree": 5, "disagree": 0}, "on_each_pair's_order": {"agree": 7, "disagree": 0, "too_close_to_tell": 3}, "mean_difference": 20.0, "mean_absolute_difference_as_percent_of_the_mean_size": 5.1, "mean_absolute_difference_in_changes_between_members_as_percent_of_their_mean_size": 50.0}, "optB88-vdW against rev-vdW-DF2": {"on_each_member's_sign": {"agree": 5, "disagree": 0}, "on_each_pair's_order": {"agree": 9, "disagree": 0, "too_close_to_tell": 1}, "mean_difference": -15.0, "mean_absolute_difference_as_percent_of_the_mean_size": 2.5, "mean_absolute_difference_in_changes_between_members_as_percent_of_their_mean_size": 27.8}, "RPBE against rev-vdW-DF2": {"on_each_member's_sign": {"agree": 2, "disagree": 0}, "on_each_pair's_order": {"agree": 1, "disagree": 0}, "mean_difference": -50.0, "mean_absolute_difference_as_percent_of_the_mean_size": 9.3, "mean_absolute_difference_in_changes_between_members_as_percent_of_their_mean_size": 66.7}}}, {"quantity": "the width of the film's window of self-limited growth up to 400 °C, in K (25 for each temperature in it)", "methods_and_checks": ["Our own mean-field simulations of thermal ALD on one face of the film, every 25 °C from 50 to 650 °C, with rate constants from plane-wave DFT: rev-vdW-DF2's structures and vibrations, and each functional's single points. Doses are 10 Pa of the precursor for 2 s and 100 Pa of each co-reactant for 10 s. optB88-vdW is close kin to rev-vdW-DF2, and RPBE has no dispersion, which can give a molecule a false barrier to landing. The model has only the film's own surface and buries free carbon only where a quantity says so, so it can miss the decomposition that ends a real window. It assumes that by-products never return, so that an uphill cycle can run, that a dose of Si or B limits itself, and that just one layer of a compound film can react in a cycle, and mixes freely. It also assumes that H and a co-reactant's own species don't crowd the precursor's, though in DFT's layers they do. Many windows rest on that, so a note gives rev-vdW-DF2's value with shared crowding where it differs. Each cycle has its own list of steps, whose choice can change a carbon-bearing precursor's growth hundreds of times, and decide whether there is any. A full layer can jam, since a step's products need their whole size in it, which can give a false lack of growth. Growth can be very sensitive to those sizes: making one residue 7% smaller cut one cycle's a hundredfold, and giving fragments that differ only in H their own sizes, in place of one, moved some onsets by over 200 K, in several functionals alike. Growth counts as the film's where it's near its composition, the precursor doesn't go on depositing with its residues, and no one foreign solid stays favoured, with over one atom a nm² of its foreign elements on the face, through all the doses (in unlimited growth, the precursor's) of the last cycle, or of most of the last ones where they swing. One usually is after some dose, so a real film may be impure. Growth doesn't count as self-limited where a longer dose of the precursor, or of a co-reactant with Al or Zn, was found to raise the deposit steeply, to several layers. All four functionals put every checked deposition from a halide, a carbonyl or RuO4 too far uphill, by about half of its enthalpy's mean size, so a lack of growth, or etching, may be false even where they agree. This model missed our pass mark against published processes (70% of each outcome right, and temperatures within 50 K, better than guessing their median and 75% in order). So did an earlier version, whose cases guided its changes. It ran at its own doses, on flat faces, and is fitted to no case, but wasn't built blind to any. Growth counted, self-limited or not, at any temperature that the paper tried, unless one foreign solid stayed favoured. The figures are rev-vdW-DF2's. Its new cases are too few for a pass. Of 6 processes that grew the metal, it grew it in 3, but all of those are just old cases with one more dose. In 6 that grew an oxide or a nitride, it grew no metal, but nothing else either. For 7 precursors, its temperatures of decomposition were a mean 219 K from the published ones (42% of the absolute temperature; +162 K with its sign), or 120 K (23%; +40 K) if their carbon can become graphite, against 85 K for guessing their median. Many of the published ones are only upper bounds, and one is disputed. On the old cases, which are no test of the changes, it grew the metal in 19 of the 24 that did (RPBE in 4, and rev-vdW-DF2 in 2 if every adsorbate crowds every other), and wrongly in 3 of the 11 that didn't. It was off by 78 K (16%; +58 K) in 18 lowest reported temperatures of growth, against 47 K for guessing, and by 267 K (50%; +255 K) in 8 of decomposition, or 126 K (24%; +37 K) with graphite, against 86 K. Temperatures outside 50 to 650 °C count as those ends, and without graphite 9 of the 15 precursors didn't decompose below 650 °C. Most of the processes that grew the metal burn the ligands of Ru, Rh or Ir, and none confirms the model's growth from a chloride, or of a silicide or an aluminide. The model also missed our pass mark on published processes for Co, Cu, Ni, Pt, W and four nitrides, with no silicide or aluminide among them. They were listed beforehand, but the model was then changed after runs on closely related cycles, and a few weren't calculated. In rev-vdW-DF2 it grew the metal in 13 of 15 that did (7 if every adsorbate crowds every other, and 4 in RPBE), though two of those were only a Cu precursor's own decomposition. The count stayed at 13 until more of nitrogen's steps were added, which made it 14, but that came after these results had been seen, so the gain is no test. It grew the metal in just 2 of 12 more that had been set aside as poorer tests. It grew a conducting nitride in 2 of 10 that did, and only from 450 °C. Of 28 that gave an oxide, another nitride or nothing, it wrongly grew the conductor in 11 (4 with that crowding), and nothing in 14. With O₂ or O₃ as the only co-reactant, all 12 processes of Co, Cu, Ni and W really gave oxides, but it gave the metal in 7. It was off by a mean 122 K (23% of the absolute temperature; +89 K with its sign) in 11 lowest reported temperatures of growth, most of all on the nitrides, against 79 K for guessing their median. In 11 temperatures of decomposition, many only bounds and none on Cu or Ni, it was off by 264 K (51%; +264 K), or 135 K (26%; +84 K) with graphite, against 66 K. Those figures count as 650 °C the 2 that didn't grow below that, and the 7 that didn't decompose (1 with graphite)."], "members": [{"member": "Mo((CH3)3CN)2(N(CH3)2)2", "note": "On a nitride the model has only some of the states through which a real cycle may run, and the metal has to lose its halogens and organic ligands before it joins the film. That can decide the outcome, so a lack of growth may be false. In rev-vdW-DF2 a deposit of another composition grows at 425 to 650 °C, which doesn't count as the film. At 425 °C the solids gain 1.0 N for each Mo. The precursor's carbon has no sink in the model's main runs, so any that stays shuts the face, and limits the growth by assumption. A lack of deposition by the precursor alone, or a window's upper end, is therefore no sign that it's stable. In the other limit, if its carbon can also become graphite with no barrier, which may be too easy, the precursor alone first goes on depositing at 425 °C in rev-vdW-DF2. Only bare C atoms and chains become graphite, so any other fragments can jam the face, and delay that by over 100 K. Near or below the simulated amounts of C* and N*, DFT's layers rebuild the face or react, so their saturation is unsure, and a real face may go on reacting.", "rev-vdW-DF2": 0.0, "r²SCAN+rVV10": 0.0, "optB88-vdW": 0.0, "RPBE": 0.0}, {"member": "Mo(C6H6)2", "note": "On a nitride the model has only some of the states through which a real cycle may run, and the metal has to lose its halogens and organic ligands before it joins the film. That can decide the outcome, so a lack of growth may be false. In rev-vdW-DF2 a deposit of another composition grows at 575 to 650 °C, which doesn't count as the film. At 575 °C the solids gain 0.99 N for each Mo. The precursor's carbon has no sink in the model's main runs, so any that stays shuts the face, and limits the growth by assumption. A lack of deposition by the precursor alone, or a window's upper end, is therefore no sign that it's stable. In the other limit, if its carbon can also become graphite with no barrier, which may be too easy, the precursor alone first goes on depositing at 350 °C in rev-vdW-DF2. Only bare C atoms and chains become graphite, so any other fragments can jam the face, and delay that by over 100 K. Near or below the simulated amounts of N*, DFT's layers rebuild the face or react, so their saturation is unsure, and a real face may go on reacting.", "rev-vdW-DF2": 0.0, "r²SCAN+rVV10": 0.0, "optB88-vdW": 0.0, "RPBE": 0.0}, {"member": "Mo(CO)6", "note": "On a nitride the model has only some of the states through which a real cycle may run, and the metal has to lose its halogens and organic ligands before it joins the film. That can decide the outcome, so a lack of growth may be false. In rev-vdW-DF2 a deposit of another composition grows at 225 to 650 °C, which doesn't count as the film. At 225 °C the solids gain 1.0 N for each Mo. Any metal from the precursor by itself grows at this compound face's rates, though it would soon cover the face, so such growth may be false. The precursor's carbon has no sink in the model's main runs, so any that stays shuts the face, and limits the growth by assumption. A lack of deposition by the precursor alone, or a window's upper end, is therefore no sign that it's stable. In the other limit, if its carbon can also become graphite with no barrier, which may be too easy, the precursor alone first goes on depositing at 225 °C in rev-vdW-DF2. Only bare C atoms and chains become graphite, so any other fragments can jam the face, and delay that by over 100 K. At 225 °C in r²SCAN+rVV10, where no growth is given, Mo starts to deposit within 200 more cycles, though perhaps not as the pure film. A functional was run so long at one temperature at most, so growth may start late at others too. In rev-vdW-DF2 at 250 to 400 °C a dose converts or removes nearly all of the main solid in the one layer within reach, so with a deeper reach it might go on. Near or below the simulated amounts of N*, DFT's layers rebuild the face or react, so their saturation is unsure, and a real face may go on reacting.", "rev-vdW-DF2": 0.0, "r²SCAN+rVV10": 0.0, "optB88-vdW": 0.0, "RPBE": 0.0}, {"member": "Mo(N(CH3)2)4", "note": "On a nitride the model has only some of the states through which a real cycle may run, and the metal has to lose its halogens and organic ligands before it joins the film. That can decide the outcome, so a lack of growth may be false. In rev-vdW-DF2 a deposit of another composition grows at 200 to 650 °C, which doesn't count as the film. At 200 °C the solids gain 1.0 N for each Mo. The precursor's carbon has no sink in the model's main runs, so any that stays shuts the face, and limits the growth by assumption. A lack of deposition by the precursor alone, or a window's upper end, is therefore no sign that it's stable. In the other limit, if its carbon can also become graphite with no barrier, which may be too easy, the precursor alone first goes on depositing at 300 °C in rev-vdW-DF2. Only bare C atoms and chains become graphite, so any other fragments can jam the face, and delay that by over 100 K. Near or below the simulated amounts of C* and N*, DFT's layers rebuild the face or react, so their saturation is unsure, and a real face may go on reacting.", "rev-vdW-DF2": 0.0, "r²SCAN+rVV10": 0.0, "optB88-vdW": 0.0, "RPBE": 0.0}, {"member": "Mo(PF3)6", "note": "On a nitride the model has only some of the states through which a real cycle may run, and the metal has to lose its halogens and organic ligands before it joins the film. That can decide the outcome, so a lack of growth may be false. Near or below the simulated amounts of N*, DFT's layers rebuild the face or react, so their saturation is unsure, and a real face may go on reacting.", "rev-vdW-DF2": 0.0, "r²SCAN+rVV10": 0.0, "optB88-vdW": 0.0, "RPBE": 0.0}, {"member": "MoBr4", "note": "On a nitride the model has only some of the states through which a real cycle may run, and the metal has to lose its halogens and organic ligands before it joins the film. That can decide the outcome, so a lack of growth may be false. In rev-vdW-DF2 a deposit of another composition grows at 375 to 650 °C, which doesn't count as the film. At 375 °C the solids gain 1.0 N for each Mo. Any metal from the precursor by itself grows at this compound face's rates, though it would soon cover the face, so such growth may be false. MoBr3 leaves as fast as its vapour pressure in the model allows at 400 °C in r²SCAN+rVV10. That rate is an upper bound, and the pressure can be several powers of ten off, so any etching, onset or end of growth there is unsure. Growth counts as self-limited at 600 to 625 °C in r²SCAN+rVV10, though it's unlimited at a lower temperature. Only thresholds tell the two apart, so it may still rise in step with the dose. Near or below the simulated amounts of N*, DFT's layers rebuild the face or react, so their saturation is unsure, and a real face may go on reacting.", "rev-vdW-DF2": 0.0, "r²SCAN+rVV10": 0.0, "optB88-vdW": 0.0, "RPBE": 0.0}, {"member": "MoCl4", "note": "On a nitride the model has only some of the states through which a real cycle may run, and the metal has to lose its halogens and organic ligands before it joins the film. That can decide the outcome, so a lack of growth may be false. MoCl3 leaves as fast as its vapour pressure in the model allows at 350 °C in r²SCAN+rVV10. That rate is an upper bound, and the pressure can be several powers of ten off, so any etching, onset or end of growth there is unsure. Near or below the simulated amounts of N*, DFT's layers rebuild the face or react, so their saturation is unsure, and a real face may go on reacting.", "rev-vdW-DF2": 0.0, "r²SCAN+rVV10": 0.0, "optB88-vdW": 0.0, "RPBE": 0.0}, {"member": "MoCl5", "note": "On a nitride the model has only some of the states through which a real cycle may run, and the metal has to lose its halogens and organic ligands before it joins the film. That can decide the outcome, so a lack of growth may be false. Near or below the simulated amounts of N*, DFT's layers rebuild the face or react, so their saturation is unsure, and a real face may go on reacting.", "rev-vdW-DF2": 0.0, "r²SCAN+rVV10": 0.0, "optB88-vdW": 0.0, "RPBE": 0.0}, {"member": "MoF5", "note": "On a nitride the model has only some of the states through which a real cycle may run, and the metal has to lose its halogens and organic ligands before it joins the film. That can decide the outcome, so a lack of growth may be false. In rev-vdW-DF2 a deposit of another composition grows at 500 to 650 °C, which doesn't count as the film. At 500 °C the solids gain 1.0 N for each Mo. Any metal from the precursor by itself grows at this compound face's rates, though it would soon cover the face, so such growth may be false. MoF4 leaves as fast as its vapour pressure in the model allows at 225 to 300 °C in r²SCAN+rVV10; 200 to 250 °C in optB88-vdW. That rate is an upper bound, and the pressure can be several powers of ten off, so any etching, onset or end of growth there is unsure. Near or below the simulated amounts of N*, DFT's layers rebuild the face or react, so their saturation is unsure, and a real face may go on reacting.", "rev-vdW-DF2": 0.0, "r²SCAN+rVV10": 0.0, "optB88-vdW": 0.0, "RPBE": 0.0}, {"member": "MoF6", "note": "On a nitride the model has only some of the states through which a real cycle may run, and the metal has to lose its halogens and organic ligands before it joins the film. That can decide the outcome, so a lack of growth may be false. In rev-vdW-DF2 a deposit of another composition grows at 625 to 650 °C, which doesn't count as the film. At 625 °C the solids gain 0.94 N for each Mo. Near or below the simulated amounts of N*, DFT's layers rebuild the face or react, so their saturation is unsure, and a real face may go on reacting.", "rev-vdW-DF2": 0.0, "r²SCAN+rVV10": 0.0, "optB88-vdW": 0.0, "RPBE": 0.0}, {"member": "MoH2Cp2", "note": "On a nitride the model has only some of the states through which a real cycle may run, and the metal has to lose its halogens and organic ligands before it joins the film. That can decide the outcome, so a lack of growth may be false. In rev-vdW-DF2 a deposit of another composition grows at 575 to 650 °C, which doesn't count as the film. At 575 °C the solids gain 0.99 N for each Mo. As the precursor lands, a ligand already lets go of much of its hold on the metal, so its binding includes that, and its first barriers aren't those of the whole molecule. Whether a search finds such a form is partly chance, and can make similar precursors' binding differ by over 2 eV. The precursor's carbon has no sink in the model's main runs, so any that stays shuts the face, and limits the growth by assumption. A lack of deposition by the precursor alone, or a window's upper end, is therefore no sign that it's stable. In the other limit, if its carbon can also become graphite with no barrier, which may be too easy, the precursor alone first goes on depositing at 300 °C in rev-vdW-DF2. Only bare C atoms and chains become graphite, so any other fragments can jam the face, and delay that by over 100 K. Near or below the simulated amounts of C* and N*, DFT's layers rebuild the face or react, so their saturation is unsure, and a real face may go on reacting.", "rev-vdW-DF2": 0.0, "r²SCAN+rVV10": 0.0, "optB88-vdW": 0.0, "RPBE": 0.0}, {"member": "MoI4", "note": "On a nitride the model has only some of the states through which a real cycle may run, and the metal has to lose its halogens and organic ligands before it joins the film. That can decide the outcome, so a lack of growth may be false. In rev-vdW-DF2 a deposit of another composition grows at 250 to 650 °C, which doesn't count as the film. At 250 °C the solids gain 1.0 N for each Mo. Any metal from the precursor by itself grows at this compound face's rates, though it would soon cover the face, so such growth may be false. MoI3 leaves as fast as its vapour pressure in the model allows at 400 to 450 °C in rev-vdW-DF2; 425 to 550 °C in r²SCAN+rVV10; 425 to 475 °C in optB88-vdW. That rate is an upper bound, and the pressure can be several powers of ten off, so any etching, onset or end of growth there is unsure. In rev-vdW-DF2 MoI4's dose is over 10,000 times its vapour pressure at 50 to 75 °C, so it would probably just condense there. The model doesn't let it, so any growth there may be false. In rev-vdW-DF2 at 375 to 400 °C a dose converts or removes nearly all of the main solid in the one layer within reach, so with a deeper reach it might go on. Near or below the simulated amounts of N*, DFT's layers rebuild the face or react, so their saturation is unsure, and a real face may go on reacting.", "rev-vdW-DF2": 0.0, "r²SCAN+rVV10": 0.0, "optB88-vdW": 0.0, "RPBE": 0.0}, {"member": "MoO2Br2", "note": "On a nitride the model has only some of the states through which a real cycle may run, and the metal has to lose its halogens and organic ligands before it joins the film. That can decide the outcome, so a lack of growth may be false. In rev-vdW-DF2 a deposit of another composition grows at 350 to 650 °C, which doesn't count as the film. At 350 °C the solids gain 1.0 N for each Mo. MoO2Br or MoOBr2 leaves as fast as its vapour pressure in the model allows at 475 °C in rev-vdW-DF2; 375 and 500 to 550 °C in r²SCAN+rVV10; 500 to 525 °C in optB88-vdW. That rate is an upper bound, and the pressure can be several powers of ten off, so any etching, onset or end of growth there is unsure. Near or below the simulated amounts of N*, DFT's layers rebuild the face or react, so their saturation is unsure, and a real face may go on reacting.", "rev-vdW-DF2": 0.0, "r²SCAN+rVV10": 0.0, "optB88-vdW": 0.0, "RPBE": 0.0}, {"member": "MoO2Cl2", "note": "On a nitride the model has only some of the states through which a real cycle may run, and the metal has to lose its halogens and organic ligands before it joins the film. That can decide the outcome, so a lack of growth may be false. In rev-vdW-DF2 a deposit of another composition grows at 400 to 650 °C, which doesn't count as the film. At 400 °C the solids gain 1.0 N for each Mo. MoO2Cl or MoOCl2 leaves as fast as its vapour pressure in the model allows at 450 °C in rev-vdW-DF2; 350 and 500 to 525 °C in r²SCAN+rVV10; 350 and 475 to 525 °C in optB88-vdW. That rate is an upper bound, and the pressure can be several powers of ten off, so any etching, onset or end of growth there is unsure. Near or below the simulated amounts of N*, DFT's layers rebuild the face or react, so their saturation is unsure, and a real face may go on reacting.", "rev-vdW-DF2": 0.0, "r²SCAN+rVV10": 0.0, "optB88-vdW": 0.0, "RPBE": 0.0}, {"member": "MoOCl4", "note": "On a nitride the model has only some of the states through which a real cycle may run, and the metal has to lose its halogens and organic ligands before it joins the film. That can decide the outcome, so a lack of growth may be false. Near or below the simulated amounts of N*, DFT's layers rebuild the face or react, so their saturation is unsure, and a real face may go on reacting.", "rev-vdW-DF2": 0.0, "r²SCAN+rVV10": 0.0, "optB88-vdW": 0.0, "RPBE": 0.0}], "agreement": {"margin": 25.0, "all methods but RPBE": {"on_each_member's_sign": {"agree": 0, "disagree": 0, "too_close_to_tell": 15}, "on_each_pair's_order": {"agree": 0, "disagree": 0, "too_close_to_tell": 105}}, "all methods": {"on_each_member's_sign": {"agree": 0, "disagree": 0, "too_close_to_tell": 15}, "on_each_pair's_order": {"agree": 0, "disagree": 0, "too_close_to_tell": 105}}, "r²SCAN+rVV10 against rev-vdW-DF2": {"on_each_member's_sign": {"agree": 0, "disagree": 0, "too_close_to_tell": 15}, "on_each_pair's_order": {"agree": 0, "disagree": 0, "too_close_to_tell": 105}, "mean_difference": 0.0, "mean_absolute_difference_as_percent_of_the_mean_size": null, "mean_absolute_difference_in_changes_between_members_as_percent_of_their_mean_size": null}, "optB88-vdW against rev-vdW-DF2": {"on_each_member's_sign": {"agree": 0, "disagree": 0, "too_close_to_tell": 15}, "on_each_pair's_order": {"agree": 0, "disagree": 0, "too_close_to_tell": 105}, "mean_difference": 0.0, "mean_absolute_difference_as_percent_of_the_mean_size": null, "mean_absolute_difference_in_changes_between_members_as_percent_of_their_mean_size": null}, "RPBE against rev-vdW-DF2": {"on_each_member's_sign": {"agree": 0, "disagree": 0, "too_close_to_tell": 15}, "on_each_pair's_order": {"agree": 0, "disagree": 0, "too_close_to_tell": 105}, "mean_difference": 0.0, "mean_absolute_difference_as_percent_of_the_mean_size": null, "mean_absolute_difference_in_changes_between_members_as_percent_of_their_mean_size": null}}}]}